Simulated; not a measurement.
{"series": "The ideal strength of baddeleyite crystals in shear on (1 1 0) along [0 0 -1]", "what_changes": "the crystal", "about": "These values are gathered from the members' own records, and the series may have further members that aren't given here. A pair of members is compared in the methods that have both. The methods disagree on it if two put it in opposite orders, each by more than any stated margin, and it's otherwise too close to tell if one is within that margin. Signs are counted likewise. A percentage is null where the mean size is within the margin. Agreement between methods doesn't show that they're right.", "quantities": [{"quantity": "the peak stress, in GPa", "methods_and_checks": ["The ideal strength is the first peak of the true stress against the engineering strain, along a path that keeps the cell's periodicity and the symmetry that the load leaves. It is an upper bound for a crystal with no defects, and real ones usually fail far below it. Each functional followed its own path in VASP 6.6.1 (a patched build), but any value of HSE06's is an estimate from a single point. On the cases calculated so far, the main method missed its check against published measurements, most of them taken from abstracts or at second hand: a crystal's lowest limit in shear differed from the stress at an indenter's first pop-in by 38% (1.9 GPa) at the median of 22 crystals, and was the higher in 12, and the order was right in 83% of the pairs whose measurements differ by over 30%."], "members": [{"member": "baddeleyite ZrO2", "r2SCAN": 7.2, "PBEsol": 7.23, "RPBE": 3.51, "HSE06": 6.79}, {"member": "baddeleyite HfO2", "r2SCAN": 8.65, "PBEsol": 8.38, "RPBE": 4.83, "HSE06": 7.85}], "agreement": {"margin": 0.2, "all methods": {"on_each_member's_sign": {"agree": 2, "disagree": 0}, "on_each_pair's_order": {"agree": 1, "disagree": 0}}, "PBEsol against r2SCAN": {"on_each_member's_sign": {"agree": 2, "disagree": 0}, "on_each_pair's_order": {"agree": 1, "disagree": 0}, "mean_difference": -0.12, "mean_absolute_difference_as_percent_of_the_mean_size": 1.9, "mean_absolute_difference_in_changes_between_members_as_percent_of_their_mean_size": 20.7}, "RPBE against r2SCAN": {"on_each_member's_sign": {"agree": 2, "disagree": 0}, "on_each_pair's_order": {"agree": 1, "disagree": 0}, "mean_difference": -3.76, "mean_absolute_difference_as_percent_of_the_mean_size": 47.4, "mean_absolute_difference_in_changes_between_members_as_percent_of_their_mean_size": 9.0}, "HSE06 against r2SCAN": {"on_each_member's_sign": {"agree": 2, "disagree": 0}, "on_each_pair's_order": {"agree": 1, "disagree": 0}, "mean_difference": -0.605, "mean_absolute_difference_as_percent_of_the_mean_size": 7.6, "mean_absolute_difference_in_changes_between_members_as_percent_of_their_mean_size": 26.9}}}, {"quantity": "the strain at the peak, in per cent", "methods_and_checks": ["The ideal strength is the first peak of the true stress against the engineering strain, along a path that keeps the cell's periodicity and the symmetry that the load leaves. It is an upper bound for a crystal with no defects, and real ones usually fail far below it. Each functional followed its own path in VASP 6.6.1 (a patched build), but any value of HSE06's is an estimate from a single point. On the cases calculated so far, the main method missed its check against published measurements, most of them taken from abstracts or at second hand: a crystal's lowest limit in shear differed from the stress at an indenter's first pop-in by 38% (1.9 GPa) at the median of 22 crystals, and was the higher in 12, and the order was right in 83% of the pairs whose measurements differ by over 30%."], "members": [{"member": "baddeleyite ZrO2", "r2SCAN": 11.0, "PBEsol": 11.2, "RPBE": 7.0}, {"member": "baddeleyite HfO2", "r2SCAN": 11.3, "PBEsol": 11.5, "RPBE": 7.9}], "agreement": {"margin": 2.0, "all methods": {"on_each_member's_sign": {"agree": 2, "disagree": 0}, "on_each_pair's_order": {"agree": 0, "disagree": 0, "too_close_to_tell": 1}}, "PBEsol against r2SCAN": {"on_each_member's_sign": {"agree": 2, "disagree": 0}, "on_each_pair's_order": {"agree": 0, "disagree": 0, "too_close_to_tell": 1}, "mean_difference": 0.2, "mean_absolute_difference_as_percent_of_the_mean_size": 1.8, "mean_absolute_difference_in_changes_between_members_as_percent_of_their_mean_size": null}, "RPBE against r2SCAN": {"on_each_member's_sign": {"agree": 2, "disagree": 0}, "on_each_pair's_order": {"agree": 0, "disagree": 0, "too_close_to_tell": 1}, "mean_difference": -3.7, "mean_absolute_difference_as_percent_of_the_mean_size": 33.2, "mean_absolute_difference_in_changes_between_members_as_percent_of_their_mean_size": null}}}]}